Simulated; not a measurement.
{"formula": "Fr2NaGdI6", "space_group": "Fm-3m", "property": "effective masses", "method": {"name": "r²SCAN+rVV10 without spin–orbit coupling or phonons, as the bare bands' conductivity masses, averaged over each edge's carriers at 300 K", "program": "The DFT code and BoltzTraP2 26.3.1", "known_error": "We have no test on magnets or on bands as narrow as its electrons', whose masses depend strongly on the functional, and whose real carriers often hop as small polarons."}, "notes": ["The distance to the next band is the least at one k-point, among the states within 0.1 eV of the edge.", "A density-of-states mass is that of one band with both spins which would hold as many carriers.", "Spin–orbit coupling on its heavy atoms can change the masses markedly.", "Spin–orbit coupling splits a degenerate valence top, and in our tests on nine cubic crystals made the holes' density-of-states mass 1.8 times lighter.", "The moments are held in their order, which a real crystal may have lost at 300 K. Another order, even of nearly the same energy, can halve or double a heavy mass.", "Values are capped at 50 mₑ. A heavier mass is only rough, and the interpolation's noise can make it far too light.", "The remaining notes are on the crystal's structure and ground state.", "Nearly all the compounds of Fr from which the hull is built are copies of like elements' compounds, so a missing competing phase is likelier than usual.", "The gap of a halide in r²SCAN+rVV10 is typically 25 to 35% too narrow, by our tests.", "With spin–orbit coupling a gap in r²SCAN+rVV10 is usually too narrow, so it needn't be nearer the real one than the gap without.", "r²SCAN+rVV10 can choose the wrong magnetic order, or give one to a crystal that really has none."], "caution": "Some of these results are doubtful; see the notes after them.", "structure": {"cell": {"a": 12.179}, "sites": [["Fr", "8c", 0.25, 0.25, 0.25], ["Na", "4a", 0, 0, 0], ["Gd", "4b", 0.5, 0.5, 0.5], ["I", "24e", 0.252, 0, 0]], "relaxed_in": "r²SCAN+rVV10", "starting_structure": "a guess, made by putting other elements into another crystal's structure, with its cell estimated from like compounds, by learned potentials and a fit to DFT's volumes"}, "values": {"electron_mass_mₑ": "over 50", "electron_density_of_states_mass_mₑ": 25, "effective_density_of_conduction_states_at_300_K_per_cm3": 3.2e+21, "conduction_bottom_at": "Γ", "distance_to_the_next_conduction_band_of_its_spin_eV": 0.04, "distance_to_the_conduction_bottom_of_the_other_spin_eV": 0.72, "hole_mass_mₑ": 1.3, "hole_density_of_states_mass_mₑ": 5.1, "effective_density_of_valence_states_at_300_K_per_cm3": 2.9e+20, "valence_top_at": "Γ", "distance_to_the_next_valence_band_of_its_spin_eV": 0.0, "distance_to_the_valence_top_of_the_other_spin_eV": 0.01}, "ground_state": {"method": "r²SCAN+rVV10", "program": "dft", "energy_above_hull_meV_per_atom": 2, "magnetic_order": "ferromagnetic", "kind_of_order_is_decided_in_this_method": false}, "notes_on_the_results": {"notes": ["Electrons, whose edge lies at Γ: 540 mₑ in all directions. Their density-of-states mass, that of one band with both spins which would hold as many carriers as all their valleys do, is 25.1 mₑ. At the edge's own wavevector, the next band of its spin lies 0.06 eV higher. Among the states within 0.1 eV of the edge, that vertical distance falls to about 0.04 eV. The other spin's edge lies about 0.72 eV higher.", "Three bands of one spin meet at the valence top, to within 5 meV.", "HSE06 puts the conduction bottom in the other spin, so the electrons' masses may differ from these.", "The conduction bottom is probably gadolinium's empty 4f level, as it chiefly was in 161 of the 162 similar crystals with such heavy electrons whose edges we analysed. The electrons' masses then depend strongly on where that level falls, and in one repeat a second code's was nearly three times as heavy.", "The remaining notes are on the crystal's structure and ground state.", "The magnetic order is undecided, since the lowest states are too close to rank with confidence. The spins lie 8.6 Å or more apart and hardly couple, so they would be paramagnetic at all but the lowest temperatures."]}, "run_times": {"this_property": ["r²SCAN+rVV10 single point with band energies, 6 runs (10 atoms, 108 k-points, spin-polarised): from 34 s (bands at 37 k-points) to 3.1 min (bands at 320 k-points) on 16 vCPUs (Intel Xeon), summing to 8.9 min.", "r²SCAN+rVV10 single point with band energies (10 atoms, 108 k-points, bands at 1 k-point, spin-polarised): 2.1 min on 4 vCPUs (Intel Xeon).", "BoltzTraP2, band interpolation and Boltzmann transport (10 atoms, 19 bands, 233 irreducible k-points): 10 s on 4 vCPUs (AMD EPYC).", "Together these used 2.5 vCPU-hours."]}}